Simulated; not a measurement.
{"property": "segregation of a dopant, solute or vacancy to a planar fault", "host": "Zr", "host_structure": "hcp", "fault": "I2 stacking fault on (0 0 0 1)", "guest": "interstitial F", "series": ["Interstitials at the I2 stacking fault on (0 0 0 1) in hcp Zr"], "definition": "A segregation energy is that of the cell with the guest at a site, less that with it at the reference, 10.3 Å from the fault's middle. A negative one means that the fault binds the guest.", "method": "r²SCAN, with plane waves and PAW, in a fixed periodic cell of 120 sites, in which the faults lie 26 Å apart and the guest 11.2 Å from its images. The learned potential PET-MAD, which knows no charge, relaxed 10 starts, in the empty spheres near the fault and far from it. r²SCAN relaxed every atom from 6 starts, among them the potential's lowest forms, keeping each start's symmetry. The plane waves faded out smoothly about a cutoff of 570 eV, with Gaussian smearing of 0.2 eV, and energies are taken to zero width. It was relaxed on 3×3×1 k-points, and its energy is on 6×6×2. The DFT code's search for lower electronic states ran on each final structure, on the coarser mesh, and included magnetic ones. PBEsol and RPBE repeated the main sites as single points on r²SCAN's structures, at 510 and 510 eV. The structures were scaled by 0.986 for PBEsol and 1.007 for RPBE, which brings the pure host to that functional's own volume. There is no spin–orbit coupling, and no vibration or temperature. Neighbours are listed out to 3.89 Å, or to 1.22 times the nearest one's distance if that is more.", "known_errors": "These segregation energies haven't been checked against measurements. Wider or longer cells, or denser k-meshes, moved the energies of ten substitutional solutes in nonmagnetic elemental metals by 0.005 eV (5%) on average, and at most by 0.02. Larger cells weren't tried in compounds. A search with three times the starts and no symmetry changed one of 13 cases drawn at random, none of them an interstitial, by over 0.01 eV. That was Ni in TiN, by 0.06, which can leave its site in several directions. A metal's expansion is an estimate, corrected by the finer mesh's stress and a guessed stiffness, and can differ by 0.05 Å from its relaxed structure's.", "segregation_energy_on_the_lowest_site_found_in_the_fault's_own_layers_eV": {"r2SCAN": -0.138, "PBEsol": -0.114, "RPBE": -0.137}, "agreement": "The methods agree on the sign. They span 0.024, or 19% of their mean size.", "sites": [{"height_ang": 0.0, "segregation_energy_eV": {"r2SCAN": -0.138, "PBEsol": -0.114, "RPBE": -0.137}, "r2SCAN": {"neighbours_ang": "6 Zr at 2.369", "segregation_on_the_coarser_mesh_eV": -0.135}}, {"height_ang": -0.62, "segregation_energy_eV": {"r2SCAN": 0.517}, "r2SCAN": {"neighbours_ang": "4 Zr at 2.130, 2 Zr at 3.785, 5 Zr at 3.794, 2 Zr at 3.801, 3 Zr at 3.816", "segregation_on_the_coarser_mesh_eV": 0.509}}, {"height_ang": -2.64, "segregation_energy_eV": {"r2SCAN": -0.132}, "r2SCAN": {"neighbours_ang": "3 Zr at 2.323, 3 Zr at 2.412", "segregation_on_the_coarser_mesh_eV": -0.133}}, {"height_ang": -3.61, "segregation_energy_eV": {"r2SCAN": 0.301}, "r2SCAN": {"neighbours_ang": "3 Zr at 2.156, 1 Zr at 2.283, 1 Zr at 2.961, 3 Zr at 3.710", "segregation_on_the_coarser_mesh_eV": 0.305}}, {"height_ang": -10.33, "role": "the reference", "stands_at_eV": 0.0, "r2SCAN": {"neighbours_ang": "6 Zr at 2.358"}}, {"height_ang": -11.4, "segregation_energy_eV": {"r2SCAN": 0.525}, "r2SCAN": {"neighbours_ang": "3 Zr at 2.154, 1 Zr at 2.325, 1 Zr at 2.872, 3 Zr at 3.704", "segregation_on_the_coarser_mesh_eV": 0.549}}], "relaxation_volume_at_the_reference_from_the_cell's_pressure_r2SCAN_ang3": 6.0, "clean_fault_r2SCAN": {"energy_mJ_per_m2": 286, "expansion_along_the_normal_ang": 0.04, "volume_for_each_site_ang3": 23.54}, "perfect_crystal_r2SCAN": {"space_group": "P6_3/mmc (194)", "unstrained_cell_to_which_the_indices_refer": {"a_ang": 3.245, "b_ang": 3.245, "c_ang": 5.155, "alpha": 90.0, "beta": 90.0, "gamma": 120.0}, "bulk_modulus_at_fixed_shape_and_sites_GPa": 95}, "structures_r2SCAN": {"about": "The atoms are those nearest the guest, in Å from it, with z along the fault's normal.", "cell_ang": [[9.734, -5.62, 0.0], [0.0, 11.24, 0.0], [-1.622, -0.937, 25.819]], "at_a_height_of_0.0_ang": ["F 0.000 0.000 0.000", "Zr -1.678 -0.969 1.361", "Zr 1.678 0.969 -1.361", "Zr -1.685 0.967 -1.357", "Zr 0.005 1.943 1.357", "Zr -0.005 -1.943 -1.357", "Zr 1.685 -0.967 1.357", "Zr -0.006 -0.003 -3.918", "Zr 0.006 0.003 3.918", "Zr 3.246 -1.879 -1.297", "Zr 0.005 -3.750 1.297", "Zr -0.005 3.750 -1.297", "Zr -3.246 1.879 1.297", "Zr -3.253 -1.878 -1.296", "Zr 3.253 1.878 1.296", "Zr 1.622 2.817 -3.894", "Zr 3.251 -0.004 -3.894", "Zr -1.622 -2.817 3.894", "Zr -3.251 0.004 3.894", "Zr 1.623 -2.822 -3.892", "Zr 1.632 -2.816 3.892", "Zr -1.632 2.816 -3.892", "Zr -1.623 2.822 3.892", "Zr 1.633 2.822 3.892", "Zr 3.261 0.003 3.892", "Zr -1.633 -2.822 -3.892", "Zr -3.261 -0.003 -3.892", "Zr 4.867 0.939 -1.305", "Zr -3.246 -3.745 1.305", "Zr 3.246 3.745 -1.305"], "at_the_reference": ["F 0.000 0.000 0.000", "Zr -1.674 -0.967 -1.348", "Zr 0.002 1.935 -1.347", "Zr 1.677 -0.966 -1.347", "Zr -0.001 -1.936 1.348", "Zr -1.677 0.968 1.348", "Zr 1.676 0.968 1.350", "Zr 3.250 1.876 -1.295", "Zr -3.250 -1.876 1.295", "Zr 0.002 -3.752 -1.295", "Zr 3.250 -1.877 1.294", "Zr -3.249 1.878 -1.295", "Zr 0.000 3.753 1.294", "Zr -1.630 -0.941 3.856", "Zr -0.001 1.882 3.856", "Zr 1.630 -0.942 3.856", "Zr 1.629 0.941 -3.859", "Zr 0.000 -1.881 -3.859", "Zr -1.629 0.940 -3.859", "Zr -1.618 4.690 -1.305", "Zr 1.618 -4.690 1.306", "Zr 3.253 -3.746 -1.305", "Zr -3.253 3.746 1.306", "Zr -1.619 -4.690 1.305", "Zr -4.871 0.943 1.305", "Zr 4.872 -0.942 -1.306", "Zr 1.620 4.691 -1.306", "Zr 3.265 1.885 3.890", "Zr -0.001 -3.771 3.889", "Zr -3.266 1.885 3.889"]}, "run_times": ["r²SCAN relaxation of the perfect crystal, in the DFT code (2 atoms): 15 s on 8 vCPUs (AMD EPYC).", "r²SCAN relaxation of a fault, with single points of it and of the perfect crystal, in the DFT code (10 atoms): 122 s on 16 vCPUs (AMD EPYC).", "a search of a guest's sites and forms on the learned potential PET-MAD (120 atoms): 27 s on 16 vCPUs (Intel Xeon).", "r²SCAN runs of the wide cell without a guest, in the DFT code, 2 runs (120 atoms): 145 to 317 s each on 16 vCPUs (AMD EPYC, AMD EPYC 9755).", "r²SCAN relaxation and single point of a guest at one site, in the DFT code, 3 runs (121 atoms): 1,926 to 4,733 s each on 16 vCPUs (Intel Xeon, Intel Xeon 6975P-C, Intel Xeon Platinum 8488C).", "r²SCAN relaxation and single point of a guest at one site, in the DFT code, 3 runs (121 atoms): 66 to 79 s each on one H100.", "PBEsol search for the perfect crystal's volume, in the DFT code (2 atoms): 27 s on 8 vCPUs (Intel Xeon).", "PBEsol single points on r²SCAN's structures, in the DFT code, 2 runs (121 atoms): 588 to 1,214 s each on 16 vCPUs (AMD EPYC, Intel Xeon Platinum 8488C).", "RPBE search for the perfect crystal's volume, in the DFT code (2 atoms): 25 s on 8 vCPUs (Intel Xeon).", "RPBE single points on r²SCAN's structures, in the DFT code, 2 runs (121 atoms): 651 to 2,019 s each on 16 vCPUs (AMD EPYC, Intel Xeon)."]}